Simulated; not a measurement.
{"formula": "TiF4", "space_group": "P2_1/c", "property": "lattice thermal conductivity", "of": {"temperature_K": 300}, "method": {"name": "the phonons' Boltzmann equation with three-phonon, four-phonon and isotope scattering, and wave-like tunnelling between branches, on forces from r²SCAN+rVV10", "program": "The DFT code, phono3py 4.13 and FourPhonon 1.3, with our own scripts for the force constants", "known_error": "Our test against measurement left out runs that failed such a check."}, "notes": ["An element's sites are numbered in the order in which the structure lists them.", "Wavevectors q are in the reciprocal axes of the conventional cell.", "The remaining notes are on the crystal's structure and ground state.", "The gap of a halide in r²SCAN+rVV10 is typically 25 to 35% too narrow, by our tests."], "caution": "Some of these results are doubtful; see the notes after them.", "structure": {"cell": {"a": 4.987, "b": 5.425, "c": 9.151, "beta": 97.23}, "sites": [["Ti", "4e", 0.1614, 0.1527, 0.1311], ["F", "4e", 0.0045, 0.6297, 0.7485], ["F", "4e", 0.206, 0.6076, 0.4935], ["F", "4e", 0.2504, 0.1228, 0.5106], ["F", "4e", 0.4709, 0.1029, 0.2383]], "relaxed_in": "r²SCAN+rVV10", "starting_structure": "a guess, made by putting other elements into another crystal's structure, and relaxing or resizing it with learned potentials"}, "values": {"conductivity_W_per_m_K": null}, "ground_state": {"method": "r²SCAN+rVV10", "program": "dft", "energy_above_hull_meV_per_atom": 10, "magnetic_order": "none"}, "notes_on_the_results": {"notes": ["The conductivity isn't settled, since much of the heat would pass by tunnelling between modes, which this method overestimates in a crystal of weakly bound layers, chains or molecules.", "The solution itself came to 1.66 W/(m K), as a mean over directions. That and the figures below may be far off, and count as no values. The force constants were fitted to the forces in 70 randomly displaced supercells, with Born charges found by perturbation theory with r²SCAN.", "By direction, the solution came to 1.07 W/(m K) along a, 2.08 along b and 1.86 along c, and its principal values are 1.02, 1.88 and 2.08. The lowest lies 7° from the normal to b and c. The lowest isn't settled, since much of it is tunnelling between modes, which this method overestimates across weakly bound layers or chains.", "The heat capacity is 2.68 MJ/(m³ K). In displacements as large as classical thermal motion's, the cubic forces are 18% of the harmonic ones. The strongest bonds set that figure, which says little of a loosely held atom. Over all the modes, most of which carry little heat, the phonons' widths are on average 4.3% of their frequencies. Four-phonon collisions make 16% of the scattering of those that carry the heat.", "Half of the heat is carried by phonons below 54 cm⁻¹, and nine tenths below 253, in a spectrum that reaches 824 and whose widest gap runs from 399 to 479. Half is carried by free paths of over 7.4 nm, in modes that hold 1.2% of the heat capacity. Half is carried by phonons that are faster than 2.1 km/s, and half by those that live longer than 3.4 ps. These medians follow whichever modes still carry the heat, so more scattering can raise them.", "By frequency, in steps of 100 cm⁻¹ from zero, the shares of the heat are 77, 9, 6, 1, 0 and 3%, with 3% above 600. By branch, counted from the lowest at each wavevector, the first 6 carry 23, 21, 22, 5, 3 and 1%, and the other 54 together 24%.", "These are the 8 modes with the largest shares of the heat on this mesh of 315 wavevectors, each with its number of equivalent wavevectors, its frequency, speed and lifetime, and their joint share: branch 3 at q = (0, 1/7, 0), ×2, 40 cm⁻¹, 4.3 km/s, 9.1 ps, 3.0%; branch 3 at q = (1/9, 1/7, 0), ×4, 48 cm⁻¹, 3.9 km/s, 5.5 ps, 2.3%; branch 3 at q = (0, 0, 1/5), ×2, 34 cm⁻¹, 4.4 km/s, 8.3 ps, 2.3%; branch 3 at q = (1/9, 0, 0), ×2, 25 cm⁻¹, 3.4 km/s, 12 ps, 2.1%; branch 2 at q = (1/9, 0, 0), ×2, 18 cm⁻¹, 2.4 km/s, 24 ps, 1.8%; branch 2 at q = (0, 1/7, 1/5), ×4, 31 cm⁻¹, 2.6 km/s, 9.2 ps, 1.7%; branch 3 at q = (0, 1/7, 1/5), ×4, 54 cm⁻¹, 3.8 km/s, 4.3 ps, 1.7%; branch 1 at q = (0, 1/7, 0), ×2, 21 cm⁻¹, 2.4 km/s, 16 ps, 1.7%. The modes nearest Γ also stand for the longer waves that the mesh misses, so their shares, and those of the lowest frequencies, depend on the mesh. The four-phonon rates are sampled at random, so the lifetime and share of a mode that is scattered mostly that way can be far off.", "It would be 18% higher without four-phonon scattering, the same with one isotope of each element, and the same by relaxation times, which treat every collision as resisting the flow. Tunnelling between modes gives 23% of it, or 0.38 W/(m K), which is left out of the shares of the heat above. Our own correction for the longest sound waves, which phono3py's mesh samples poorly, gives 11% of the conductivity. In grains of 100 nm, whose walls scatter every phonon, it is 1.49 W/(m K), or 90% as much. That includes 0.38 W/(m K) of tunnelling, which was calculated again with the walls' scattering added to the modes' widths. Of the heat in those grains, tunnelling aside, half is carried below 59 cm⁻¹ and nine tenths below 277, and the lowest three branches carry 62%. Tunnelling isn't calculated again for the mean values without four-phonon scattering and with one isotope of each element, but is held at 0.38 W/(m K).", "By the fitted force constants, the lowest optical mode at Γ is 71 cm⁻¹, moving the atoms mostly along b, with 74% of its kinetic energy on F (40% on F4 and 21% on F1) and 26% on Ti; and the lowest mode of the waves that double the cell, at q = (0, 0, 1/2), is 40 cm⁻¹, with 62% of its kinetic energy on F (20% on F4 and 18% on F1) and 38% on Ti. A mode can be low because its atoms are heavy, so these shares needn't show which atom is held most loosely.", "At 300 K its phonons are strongly damped. Heat then also shifts their frequencies, which is left out, and can change the value by a third or more.", "A separate calculation of its harmonic spectrum, by frozen waves, found no imaginary mode at its own wavevectors.", "The remaining notes are on the crystal's structure and ground state.", "The crystal lies 10 meV per atom above another structure of this formula, one from our own calculations in space group P-42_1m."]}, "run_times": {"this_property": ["Drawing of randomly displaced supercells: 2 s on 4 vCPUs (Intel Xeon).", "r²SCAN+rVV10 single point, 74 runs: from 6 s (100 atoms, 4 k-points) to 45 s (100 atoms, 6 k-points) on 16 vCPUs, summing to 22 min.", "r²SCAN DFPT permittivity and Born charges with their ground state (20 atoms, 36 k-points, further k-points of its own for the field's response): 28 s on 16 vCPUs (Intel Xeon).", "phono3py and FourPhonon, phonon Boltzmann transport with three-phonon scattering and randomly sampled four-phonon processes, after a fit of force constants to given forces (20 atoms, 315 three-phonon q-points): 5.2 min on 16 vCPUs (AMD EPYC).", "Together these used 7.3 vCPU-hours."]}}